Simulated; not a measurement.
{"material": "I4/mmm SrO₂(001) on P4₂/nmc ZrO₂(001)", "family": "junctions of semiconductors and insulators", "design": {"substrate": "ZrO2 P4_2/nmc", "film": "SrO2", "fit": 1}, "method": "One abrupt interface between two stoichiometric slabs in vacuum, at 0 K, with the film strained to the substrate. Indices are on the axes of each space group's standard setting. Each crystal was relaxed beforehand in r²SCAN+rVV10 in VASP. The learned potential PET-MAD ranked its faces and endings, and with D3 chose the arrangement, and but for magnetic metals and some other magnets set the film's thinning and inner displacements and each slab's far face, which DFT holds as they are. r²SCAN+rVV10 in our DFT code (PAW, 480 eV, dipole correction) relaxed up to 6 Å on each side of the interface, and the same atoms of each slab alone, for up to three pairs of endings. The values are those of the pair with the highest work of separation less the cost of its two cuts, which is the potential's less what the bare slabs gain in DFT. Band edges are those of the unstrained bulk crystals in HSE06, plus any spin–orbit shift from r²SCAN in VASP, lined up by the atoms' potentials in each slab's middle, and followed to the interface along any field there.", "check_against_measurements": {"summary": "The valence offsets were compared with published measurements on 103 pairs, whatever face was measured, and the conduction offsets on 40, many of them derived from measured gaps. They were 0.91 and 0.93 eV off (root mean square). Half of the valence offsets were within 0.38 eV, but 19 missed by over 1 eV, and the worst by 3.9 eV. Sorted afterwards, those with a face that is said to be made neutral by a partly filled plane, or with a warning of a field, did no better than predicting no change, and those with a gap of over 6 eV were about 1.2 eV off. The work and the dipole are unchecked. About a fifth of the library was added after this comparison: most of its magnets, ordered alloys and semimetals, every crystal of over 24 atoms, and those with Pr, Nd or a noble gas.", "properties": {"valence offset": {"bar": "missed, with a mean error in a change of 0.92 eV, against a bar of 0.35 and 1.76 for predicting no change", "least_change_taken_as_resolved": "0.95 eV"}, "conduction offset": {"bar": "missed, with a mean error in a change of 0.70 eV, against a bar of 0.35 and 1.42 for predicting no change", "least_change_taken_as_resolved": "0.95 eV"}}}, "known_limit": "Our DFT code often warns that a k-mesh, which is shifted off Γ, lacks the crystal's symmetry. For 107 bulk crystals with that warning, the HSE06 gaps were within 0.1 eV of VASP's. Its effect on the slabs is untested.", "warnings": ["Nothing tests how far the two crystals would react in time, or whether this interface could be grown. Other faces, endings or oxygen contents can give very different values."], "substrate": {"formula": "ZrO2", "space_group": "P4_2/nmc", "lattice_lengths_A": [3.596, 3.596, 5.201], "face": "(001)", "cells_in_the_ending": 1, "outer_planes_before_relaxing": "O, Zr at 1.0 Å, O at 2.1 Å, O at 2.6 Å", "on_the_relaxed_bare_face": "each element's outermost atom lies at a depth of 0.0 Å for O and 0.9 Å for Zr", "hse06_gap_eV": 5.69, "r2scan_rvv10_gap_without_spin_orbit_coupling_eV": 4.58, "spin_orbit_coupling_included": true, "bare_ionisation_energy_eV": 8.9, "bare_electron_affinity_eV": 3.21}, "film": {"formula": "SrO2", "space_group": "I4/mmm", "lattice_lengths_A": [3.532, 3.532, 6.64], "face": "(001)", "cells_in_the_ending": 1, "outer_planes_before_relaxing": "O, Sr at 0.7 Å, O at 1.5 Å", "on_the_relaxed_bare_face": "each element's outermost atom lies at a depth of 0.0 Å for O and 0.8 Å for Sr", "note": "The lattice lengths are the unstrained crystal's, and the bare levels the strained film's.", "hse06_gap_eV": 4.7, "r2scan_rvv10_gap_without_spin_orbit_coupling_eV": 3.46, "spin_orbit_coupling_included": true, "bare_ionisation_energy_eV": 6.03, "bare_electron_affinity_eV": 1.32}, "fit": "1 cell of SrO₂(001) on 1 of ZrO₂(001), with [010] along [100], in 12.9 Å² and 39 atoms; the film is strained by +1.8% and +1.8% in the plane and −0.7% along its normal", "values": {"valence_offset_eV": 0.37, "conduction_offset_eV": -0.62, "work_of_separation_J_per_m2": 1.14, "shortest_distance_across_A": 2.37, "interface_dipole_eV": -2.51, "alignment": "straddling (type I), with the lower conduction edge in SrO₂ and the higher valence edge in SrO₂"}, "standard_errors": {}, "definitions": {"valence_offset_eV": "The film's valence edge less the substrate's.", "conduction_offset_eV": "The film's conduction edge less the substrate's.", "work_of_separation_J_per_m2": "The energy to part the interface into two relaxed slabs, with the film still strained.", "shortest_distance_across_A": "The shortest distance between an atom of the substrate and one of the film.", "interface_dipole_eV": "How far joining raises the film's levels against the substrate's, from where a common vacuum level puts them."}, "search": ["the learned potential PET-MAD, with D3's dispersion, relaxed 32 placings, and has a work of separation of 1.08 J/m² for this one", "ZrO₂ ends, before relaxing and in one cell of its face, in O, Zr at 1.0 Å, O at 2.1 Å, O at 2.6 Å", "SrO₂ ends, before relaxing and in one cell of its face, in O, Sr at 0.7 Å, O at 1.5 Å"], "other_endings": [], "bonding": "shortest distance across 2.37 Å (Sr–O, the film's atom first); contacts within 1.17 times their covalent radii and 0.7 Å of both atoms' shortest: Sr–O 7.7 per nm² at 2.37 Å, O–Zr 7.7 per nm² at 2.54 Å", "structure": {"cell_A": [[3.596, 0.0, 0.0], [0.0, 3.596, 0.0], [0.0, 0.0, 50.4]], "symbols": "O Zr O O Zr O O Zr O O Zr O O Zr O O Zr O O Zr O O Sr O O Sr O O Sr O O Sr O O Sr O O Sr O", "substrate_atoms": 21, "positions_from_the_learned_potential_A": [[1.78, 0.01, 6.71], [1.78, 1.8, 7.65], [3.58, 1.81, 8.59], [1.78, 0.01, 9.32], [3.58, 0.0, 10.29], [3.59, 1.8, 11.3], [1.8, 0.0, 11.9], [1.8, 1.8, 12.91], [0.0, 1.8, 13.96], [1.8, 0.0, 14.47], [0.0, 0.0, 15.51], [0.0, 1.8, 16.56], [1.8, 0.0, 17.07], [1.8, 1.8, 18.12], [0.0, 1.82, 19.12], [1.8, 0.03, 19.72], [3.59, 0.02, 20.73], [0.01, 1.82, 21.71], [1.82, 3.58, 22.4], [1.83, 1.79, 23.37], [0.03, 1.35, 24.2], [0.03, 0.85, 43.69], [1.83, 2.65, 42.9], [0.03, 0.86, 42.19], [1.82, 2.66, 40.38], [0.03, 0.86, 39.63], [1.84, 2.66, 38.89], [0.04, 0.86, 37.09], [1.84, 2.66, 36.34], [0.04, 0.86, 35.59], [1.84, 2.66, 33.79], [0.04, 0.86, 33.04], [1.84, 2.66, 32.29], [0.04, 0.86, 30.49], [1.83, 2.67, 29.74], [0.03, 0.9, 29.01], [1.84, 2.52, 27.03], [0.03, 0.76, 26.5], [1.82, 2.95, 25.58]], "relaxed_positions_A": [[1.78, 0.01, 6.71], [1.78, 1.8, 7.65], [3.58, 1.81, 8.59], [1.78, 0.01, 9.32], [3.58, 0.0, 10.29], [3.59, 1.8, 11.3], [1.8, 0.0, 11.9], [1.8, 1.8, 12.91], [0.0, 1.8, 13.96], [1.8, 0.0, 14.47], [0.0, 0.0, 15.51], [0.0, 1.8, 16.56], [1.8, 0.0, 17.07], [1.8, 1.8, 18.12], [0.0, 1.81, 19.13], [1.8, 0.02, 19.72], [3.6, 0.0, 20.73], [0.01, 1.8, 21.71], [1.82, 3.57, 22.41], [1.83, 1.77, 23.36], [0.03, 1.35, 24.21], [0.02, 0.87, 43.69], [1.82, 2.67, 42.89], [0.03, 0.87, 42.18], [1.81, 2.68, 40.37], [0.02, 0.88, 39.62], [1.83, 2.68, 38.88], [0.03, 0.88, 37.08], [1.83, 2.68, 36.33], [0.03, 0.88, 35.58], [1.83, 2.68, 33.78], [0.03, 0.88, 33.03], [1.83, 2.68, 32.29], [0.03, 0.88, 30.49], [1.83, 2.69, 29.72], [0.03, 0.91, 29.0], [1.83, 2.55, 27.06], [0.03, 0.79, 26.52], [1.82, 2.95, 25.61]], "largest_force_eV_per_A": 0.014}, "run_times": ["structure search with the learned potential PET-MAD and D3 (39 atoms): 91 s on 16 vCPUs (AMD EPYC).", "r²SCAN+rVV10 potentials and edges of a bulk crystal in our DFT code, 2 runs (3 to 6 atoms): 4 to 7 s each on 16 vCPUs (AMD EPYC, Intel Xeon).", "HSE06 band edges of a bulk crystal in our DFT code, 2 runs (3 to 6 atoms): 6 to 8 s each on 16 vCPUs (AMD EPYC, Intel Xeon).", "r²SCAN+rVV10 relaxation of a slab in our DFT code, 3 runs (18 to 39 atoms): 27 to 117 s each on 16 vCPUs (AMD EPYC).", "r²SCAN+rVV10 single point of a slab in our DFT code, 3 runs (18 to 39 atoms): 11 to 38 s each on 16 vCPUs (AMD EPYC, Intel Xeon)."]}